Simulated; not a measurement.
{"property": "wetting of a surface by a metal: the energies of its first pseudomorphic layers", "metal": "Zn", "substrate": "monolayer WS₂", "series": ["Whole layers on monolayer WS₂, by the metal", "Whole layers of Zn, by the substrate"], "slab": "It's one free-standing layer. Its cell has 3 atoms.", "method": "Plane-wave PAW DFT, with a dipole correction, a 15×15 k-mesh and 0.15 eV of Gaussian smearing, from which the energies are extrapolated to none. r²SCAN+rVV10 (cutoff 450 eV) chose the structures. PBEsol (420 eV) and rev-vdW-DF2 (420 eV) relaxed those again wherever they give a value, with no wider search. Each of these has its own lattice constant. In the DFT code each final energy had a search for lower electronic states with collinear spins, which doesn't try every magnetic order. There is no spin–orbit, zero-point or thermal term, and no vibrations were calculated. The free atom is in each method's lowest state, which needn't be the real atom's.", "search": "Each layer has one atom in the face's smallest cell. It was relaxed from several symmetric places on each of the lowest stacks so far. Each method then relaxed the best again from a shifted start with no symmetry, while the other places may be saddles. Structures in which the metal tears the sheet weren't searched for, and can lie lower. The face's smallest cell allows nothing with a longer period, such as a slightly denser or looser layer, a dislocation, a ripple, or an alloy or antiferromagnetic order within a layer, any of which could lie lower. The clean face is unreconstructed too, which favours wetting where the real one reconstructs.", "definitions": "A layer's energy is the best stack's with it less the best without it, for each atom, over the unstrained bulk metal. If the first is negative, a whole layer is lower than large islands on this bare surface, so the metal wets it in equilibrium. If it's positive, this pseudomorphic layer alone doesn't wet.", "known_errors": "This method missed our own mark against measurements. In r²SCAN+rVV10 the first layer's sign gave the observed growth in 29 of 35 pairs, and wrongly said 'wets' in 1 and 'does not wet' in 5, while guessing that metals alone are wetted gets 29. Most of the latter misses are cobalt's. Real growth needn't be in equilibrium, and no nitride or carbide was among those pairs. On twelve of their own faces, metals' layers, which should be zero, were within 0.04 eV of it (about 1% of their cohesive energies). The smallest cell can hold a layer that isn't stable. ", "doubts": ["Some of these results are doubtful; see the notes after them."], "layers'_energies_over_the_bulk_metal_eV": {"layer 1": {"r²SCAN+rVV10": 0.98, "PBEsol": 0.94, "rev-vdW-DF2": 0.66}, "layer 2": {"r²SCAN+rVV10": 0.27, "PBEsol": 0.23, "rev-vdW-DF2": 0.28}, "layer 3": {"r²SCAN+rVV10": 0.21, "PBEsol": 0.18, "rev-vdW-DF2": 0.15}}, "agreement_on_the_sign": {"layer 1": "all 3 methods agree", "layer 2": "all 3 methods agree", "layer 3": "all 3 methods agree"}, "first_layer's_change_of_the_surface_energy_J_per_m2": {"r²SCAN+rVV10": 1.81, "PBEsol": 1.75, "rev-vdW-DF2": 1.22}, "first_layer's_binding_against_free_atoms_eV": {"r²SCAN+rVV10": 0.7, "PBEsol": 0.65, "rev-vdW-DF2": 0.44}, "free_atom's_unpaired_electrons": {"r²SCAN+rVV10": 0.0, "PBEsol": 0.0, "rev-vdW-DF2": 0.0}, "bulk_metal_cohesive_energy_eV": {"r²SCAN+rVV10": 1.69, "PBEsol": 1.58, "rev-vdW-DF2": 1.1}, "in_r²SCAN+rVV10": {"surface_cell_ang": [[3.17, 0.0], [1.585, 2.745]], "bulk_metal": "hcp, with a = 2.594 Å and c = 4.880 Å", "principal_strains_of_the_layers_percent": {"against its own hcp (0001)": [22.2, 22.2], "against fcc (111) at the same volume per atom": [16.6, 16.6]}, "clean_slab": {"highest_filled_and_lowest_empty_level_on_the_mesh_from_the_vacuum_eV": [-5.95, -3.98]}, "with 1 layer": {"neighbours_beneath_from_the_first_layer_up": ["1 S at 2.76 Å, and straight above S at a depth of 2.76 Å"], "top_layer's_other_places_over_this_one_eV": {"2 S at 3.29 Å and 1 S at 3.36 Å": 0.01, "1 S at 3.37 Å and 2 S at 3.38 Å, and straight above W at a depth of 4.41 Å": 0.03}, "bader_charges_from_the_first_layer_up_e": [0.08], "Hirshfeld_moments_from_the_first_layer_up_muB": [0.0], "work_function_eV": 3.94, "atoms_ang": ["S 1.577 0.920 1.901", "W -0.008 0.004 3.461", "S 1.578 0.919 5.027", "Zn 1.608 0.902 7.784"]}, "with 2 layers": {"neighbours_beneath_from_the_first_layer_up": ["1 S at 2.53 Å, and straight above S at a depth of 2.53 Å", "3 Zn at 2.56 Å, and straight above W at a depth of 5.90 Å"], "bader_charges_from_the_first_layer_up_e": [0.11, 0.01], "Hirshfeld_moments_from_the_first_layer_up_muB": [0.0, 0.0], "work_function_eV": 4.25, "atoms_ang": ["S 2.061 1.176 1.841", "W 0.476 0.261 3.405", "S 2.061 1.176 4.982", "Zn 2.060 1.176 7.510", "Zn 5.230 3.006 9.306"]}, "with 3 layers": {"neighbours_beneath_from_the_first_layer_up": ["1 S at 2.49 Å, and straight above S at a depth of 2.49 Å", "3 Zn at 2.57 Å, and straight above W at a depth of 5.87 Å", "3 Zn at 2.61 Å, and straight above Zn at a depth of 3.66 Å"], "bader_charges_from_the_first_layer_up_e": [0.15, -0.03, 0.02], "Hirshfeld_moments_from_the_first_layer_up_muB": [0.0, 0.0, 0.0], "work_function_eV": 4.46, "atoms_ang": ["S 2.191 1.251 1.903", "W 0.606 0.336 3.469", "S 2.191 1.251 5.051", "Zn 2.194 1.253 7.542", "Zn 5.362 3.082 9.341", "Zn 6.950 3.999 11.205"]}}, "notes_on_the_results": {"doubts": ["With the stack of 1, a layer moved from r²SCAN+rVV10's structure by 1.7 Å in rev-vdW-DF2, so that energy is of another structure, which also affects any that is counted from it."]}, "run_times": ["r²SCAN+rVV10 scan of a sheet's lattice constant in the DFT code (3 atoms): 13 s on 8 vCPUs (AMD EPYC).", "r²SCAN+rVV10 relaxation of a clean slab (3 atoms): 20 s on 16 vCPUs (AMD EPYC).", "r²SCAN+rVV10 relaxation of whole layers, with the search for lower states, in the DFT code, 25 runs (4 to 6 atoms): 40 to 108 s each on 8 vCPUs (AMD EPYC).", "r²SCAN+rVV10 relaxation of whole layers from a shifted start, with no symmetry, in the DFT code, 3 runs (4 to 6 atoms): 21 to 28 s each on 8 vCPUs (AMD EPYC).", "PBEsol scan of a sheet's lattice constant in the DFT code (3 atoms): 12 s on 8 vCPUs (AMD EPYC).", "PBEsol relaxation of a clean slab (3 atoms): 4 s on 16 vCPUs (AMD EPYC).", "PBEsol relaxation of whole layers, with the search for lower states, in the DFT code, 3 runs (4 to 6 atoms): 36 to 44 s each on 8 vCPUs (AMD EPYC).", "PBEsol relaxation of whole layers from a shifted start, with no symmetry, in the DFT code, 3 runs (4 to 6 atoms): 13 to 18 s each on 8 vCPUs (AMD EPYC).", "rev-vdW-DF2 scan of a sheet's lattice constant in the DFT code (3 atoms): 23 s on 8 vCPUs (AMD EPYC).", "rev-vdW-DF2 relaxation of a clean slab (3 atoms): 4 s on 16 vCPUs (AMD EPYC).", "rev-vdW-DF2 relaxation of whole layers, with the search for lower states, in the DFT code, 3 runs (4 to 6 atoms): 41 to 53 s each on 8 vCPUs (AMD EPYC).", "rev-vdW-DF2 relaxation of whole layers from a shifted start, with no symmetry, in the DFT code, 3 runs (4 to 6 atoms): 12 to 24 s each on 8 vCPUs (AMD EPYC).", "r²SCAN+rVV10 single point of a clean slab, with the search for lower states, in the DFT code (3 atoms): 15 s on 16 vCPUs (AMD EPYC).", "r²SCAN+rVV10 states of a free atom in the DFT code (1 atoms): 23 s on 8 vCPUs (AMD EPYC).", "r²SCAN+rVV10 relaxation of a bulk metal in the DFT code (2 atoms): 10 s on 8 vCPUs (AMD EPYC).", "PBEsol single point of a clean slab, with the search for lower states, in the DFT code (3 atoms): 9 s on 16 vCPUs (AMD EPYC).", "PBEsol states of a free atom in the DFT code (1 atoms): 11 s on 8 vCPUs (AMD EPYC).", "PBEsol relaxation of a bulk metal in the DFT code (2 atoms): 8 s on 8 vCPUs (AMD EPYC).", "rev-vdW-DF2 single point of a clean slab, with the search for lower states, in the DFT code (3 atoms): 11 s on 16 vCPUs (AMD EPYC).", "rev-vdW-DF2 states of a free atom in the DFT code (1 atoms): 14 s on 8 vCPUs (AMD EPYC).", "rev-vdW-DF2 relaxation of a bulk metal in the DFT code (2 atoms): 12 s on 8 vCPUs (AMD EPYC)."]}